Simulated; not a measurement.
{"material": "I4/mmm WSi₂(001) on Fd-3m Ag₂MoO₄(110)", "family": "metals on semiconductors and insulators", "design": {"substrate": "Ag2MoO4", "film": "WSi2", "fit": 1}, "method": "One abrupt interface between two stoichiometric slabs in vacuum, at 0 K, with the film strained to the substrate. Indices are on the axes of each space group's standard setting. Each crystal was relaxed beforehand in r²SCAN+rVV10 in VASP. The learned potential PET-MAD ranked its faces and endings, and with D3 chose the arrangement, and but for magnetic metals and some other magnets set the film's thinning and inner displacements and each slab's far face, which DFT holds as they are. r²SCAN+rVV10 in our DFT code (PAW, 480 eV, dipole correction) relaxed up to 6 Å on each side of the interface, and the same atoms of each slab alone, for up to three pairs of endings. The values are those of the pair with the highest work of separation less the cost of its two cuts, which is the potential's less what the bare slabs gain in DFT. Band edges are those of the unstrained bulk crystals in HSE06, plus any spin–orbit shift from r²SCAN in VASP, lined up by the atoms' potentials in each slab's middle, and followed to the interface along any field there.", "check_against_measurements": {"summary": "The barriers were compared with published measurements on 249 pairs, whatever face was measured and with a pair's two barriers related by its measured gap, and were 0.45 eV off for electrons and 0.53 for holes (root mean square), with the largest misses on wide gaps. Their differences between two substrates under one metal beat predicting none, though for electrons only narrowly without the gaps of over 5 eV, but those between two metals on one substrate didn't: they were 0.44 eV off against 0.38, though 70% of those measured at 0.2 eV or more had the right sign. The works were compared with those of 62 pairs, mostly from liquid drops on ceramics or glass and then raised by 28% (the median by which the solid metals' calculated surface energies exceed their liquids' measured surface tensions), and were 0.76 J/m² too high on average, most of all on nitrides, SiC and diamond, and their differences were worse than predicting none (1.04 against 0.54 J/m²). The dipole is unchecked. Where two metals' barriers were calculated to differ by 0.65 eV or more, the measured difference was typically a third of that, so a ranking of metals is the calculation's, and may not hold in real contacts. The 25 electron barriers that were calculated at 0.6 eV or less, with 1.5 eV or more for holes, were 0.5 eV too low on average. About a fifth of the library was added after this comparison: most of its magnets, ordered alloys and semimetals, every crystal of over 24 atoms, and those with Pr, Nd or a noble gas. Eleven electron barriers with those metals, seven of them Cr's, were then 0.77 eV off, or 0.43 without Cr on BN, which was 2.2 eV too low. Three more were stopped unfinished.", "properties": {"electron barrier": {"bar": "missed, with an error in a change of substrate of 0.63 eV, against a bar of 0.40 and 1.31 for predicting no change", "least_change_taken_as_resolved": "0.65 eV"}, "hole barrier": {"bar": "missed, with an error in a change of substrate of 0.80 eV, against a bar of 0.40 and 1.71 for predicting no change", "least_change_taken_as_resolved": "0.8 eV"}}, "failed": {"a barrier's change between two metals on one substrate": "an error of 0.44 eV, against a bar of 0.40 and 0.38 for predicting no change", "work of separation": "an error in a change of 1.04 J/m², against a bar of 0.45 and 0.54 for predicting no change"}}, "known_limit": "Against measurements of liquid metals on crystals with a gap, this method's works of separation did worse than predicting no change. They are those of ideal, clean faces, and can be many times the measured ones, above all on diamond, SiC and nitrides. Our DFT code often warns that a k-mesh, which is shifted off Γ, lacks the crystal's symmetry. For 107 bulk crystals with that warning, the HSE06 gaps were within 0.1 eV of VASP's. Its effect on the slabs is untested.", "warnings": ["Nothing tests how far the two crystals would react in time, or whether this interface could be grown. Other faces, endings or oxygen contents can give very different values."], "caution": "Some of these results are doubtful; see the notes after them.", "substrate": {"formula": "Ag2MoO4", "space_group": "Fd-3m", "lattice_lengths_A": [9.24, 9.24, 9.24], "face": "(110)", "cells_in_the_ending": 1, "outer_planes_before_relaxing": "AgO₂, Ag₂Mo₂O₄ at 1.6 Å (the cut goes through a plane of Ag₂O₄, and leaves it partly filled, with AgO₂)", "on_the_relaxed_bare_face": "each element's outermost atom lies at a depth of 0.0 Å for O, 0.3 Å for Ag and 1.2 Å for Mo", "hse06_gap_eV": 3.5, "r2scan_rvv10_gap_without_spin_orbit_coupling_eV": 2.34, "spin_orbit_coupling_included": true, "bare_ionisation_energy_eV": 6.99, "bare_electron_affinity_eV": 3.49}, "film": {"formula": "WSi2", "space_group": "I4/mmm", "lattice_lengths_A": [3.204, 3.204, 7.795], "face": "(001)", "cells_in_the_ending": 1, "outer_planes_before_relaxing": "Si, W at 1.3 Å, Si at 2.6 Å", "on_the_relaxed_bare_face": "each element's outermost atom lies at a depth of 0.0 Å for Si and 1.3 Å for W", "note": "The lattice lengths are the unstrained crystal's, and the bare levels the strained film's.", "bare_work_function_eV": 4.63}, "fit": "6 cells of WSi₂(001) on 1 of Ag₂MoO₄(110), with [100] along [1-10], in 60.4 Å² and 138 atoms; the film is strained by +2.0% and −3.9% in the plane and +0.4% along its normal", "values": {"electron_barrier_eV": 1.72, "hole_barrier_eV": 1.78, "work_of_separation_J_per_m2": 2.18, "shortest_distance_across_A": 1.65, "interface_dipole_eV": -0.58}, "standard_errors": {}, "definitions": {"electron_barrier_eV": "The substrate's conduction edge less the Fermi level.", "hole_barrier_eV": "The Fermi level less the substrate's valence edge.", "work_of_separation_J_per_m2": "The energy to part the interface into two relaxed slabs, with the film still strained.", "shortest_distance_across_A": "The shortest distance between an atom of the substrate and one of the film.", "interface_dipole_eV": "How far joining raises the film's levels against the substrate's, from where a common vacuum level puts them."}, "search": ["the learned potential PET-MAD, with D3's dispersion, relaxed 32 placings, and has a work of separation of 2.09 J/m² for this one", "Ag₂MoO₄ ends, before relaxing and in one cell of its face, in AgO₂, Ag₂Mo₂O₄ at 1.6 Å (the cut goes through a plane of Ag₂O₄, and leaves it partly filled, with AgO₂)", "WSi₂ ends, before relaxing and in one cell of its face, in Si, W at 1.3 Å, Si at 2.6 Å"], "other_endings": [], "bonding": "shortest distance across 1.65 Å (Si–O, the film's atom first); contacts within 1.17 times their covalent radii and 0.7 Å of both atoms' shortest: Si–O 3.3 per nm² at 1.65–1.67 Å, Si–Ag 14.9 per nm² at 2.48–2.98 Å, W–Ag 3.3 per nm² at 2.99–3.00 Å", "structure": {"cell_A": [[6.534, 0.0, 0.0], [0.0, 9.24, 0.0], [0.0, 0.0, 44.8]], "symbols": "Ag O O Ag Ag Mo Mo O O O O O O Ag Ag O O Ag Ag Mo Mo O O O O O O Ag Ag O O Ag Ag Mo Mo O O O O O O Ag Ag O O Ag Ag Mo Mo O O O O O O Ag Ag O O Ag Ag Mo Mo O O O O O O Ag Ag O O Ag Ag Mo Mo O O O O O O Ag Si W Si Si W Si Si W Si Si W Si Si W Si Si W Si Si W Si Si W Si Si W Si Si W Si Si W Si Si W Si Si W Si Si W Si Si W Si Si W Si Si W Si Si W Si", "substrate_atoms": 84, "positions_from_the_learned_potential_A": [[0.5, 8.7, 7.12], [3.54, 0.6, 6.8], [6.44, 1.49, 6.83], [4.96, 5.6, 8.31], [1.75, 5.44, 8.23], [3.47, 8.62, 7.98], [6.42, 2.38, 8.33], [1.39, 3.34, 8.47], [2.17, 7.41, 7.51], [5.0, 3.45, 8.37], [5.07, 7.75, 8.02], [6.35, 1.23, 9.71], [3.14, 0.18, 9.52], [3.24, 3.16, 9.92], [0.04, 8.08, 9.98], [0.1, 5.69, 10.15], [3.3, 6.02, 10.12], [1.7, 1.15, 11.4], [4.73, 1.18, 11.48], [0.03, 4.61, 11.55], [3.27, 6.99, 11.58], [4.72, 8.01, 11.63], [5.08, 3.62, 11.48], [1.79, 7.99, 11.62], [1.45, 3.54, 11.56], [3.27, 5.9, 12.99], [0.0, 5.65, 12.99], [0.0, 8.08, 13.17], [3.27, 3.46, 13.17], [3.27, 1.03, 13.35], [0.0, 1.28, 13.35], [4.9, 5.77, 14.8], [1.63, 5.77, 14.8], [3.27, 0.0, 14.8], [0.0, 2.31, 14.8], [1.45, 3.34, 14.8], [1.81, 8.21, 14.8], [5.08, 3.34, 14.8], [4.72, 8.21, 14.8], [0.0, 1.28, 16.26], [3.27, 1.03, 16.26], [3.27, 3.46, 16.44], [0.0, 8.08, 16.44], [0.0, 5.65, 16.62], [3.27, 5.9, 16.62], [1.63, 1.16, 18.07], [4.9, 1.16, 18.07], [0.0, 4.62, 18.07], [3.27, 6.93, 18.07], [4.72, 7.96, 18.07], [5.08, 3.59, 18.07], [1.81, 7.96, 18.07], [1.45, 3.59, 18.07], [3.27, 5.9, 19.53], [0.0, 5.65, 19.53], [0.0, 8.08, 19.71], [3.27, 3.46, 19.71], [3.27, 1.03, 19.88], [0.0, 1.28, 19.88], [4.93, 5.92, 21.27], [1.6, 5.92, 21.26], [3.27, 0.12, 21.42], [0.0, 2.33, 21.32], [1.42, 3.41, 21.27], [1.83, 8.32, 21.47], [5.12, 3.42, 21.28], [4.71, 8.32, 21.46], [0.0, 1.37, 22.77], [3.27, 1.2, 22.83], [3.27, 3.69, 22.61], [0.0, 8.32, 23.11], [0.01, 5.71, 23.11], [3.26, 6.02, 23.12], [1.41, 0.49, 26.05], [5.1, 0.46, 26.06], [0.01, 4.55, 24.43], [3.27, 6.89, 24.63], [4.72, 7.88, 24.67], [5.1, 3.57, 24.38], [1.84, 7.9, 24.69], [1.45, 3.57, 24.38], [3.27, 5.59, 25.97], [0.01, 5.5, 26.02], [3.27, 2.15, 25.0], [3.27, 5.35, 38.0], [1.64, 6.89, 36.7], [3.27, 5.35, 35.45], [1.64, 6.89, 34.14], [3.27, 5.35, 32.84], [1.64, 6.89, 31.55], [3.27, 5.33, 30.23], [1.64, 6.89, 29.01], [3.27, 5.36, 27.63], [3.27, 2.27, 38.0], [1.64, 3.81, 36.7], [3.27, 2.27, 35.45], [1.64, 3.81, 34.14], [3.27, 2.27, 32.84], [1.64, 3.8, 31.53], [3.27, 2.28, 30.2], [1.64, 3.8, 28.94], [3.28, 2.26, 27.52], [3.27, 8.43, 38.0], [1.64, 0.73, 36.7], [3.27, 8.43, 35.45], [1.64, 0.73, 34.14], [3.27, 8.43, 32.84], [1.64, 0.74, 31.54], [3.27, 8.43, 30.25], [1.65, 0.73, 28.99], [3.27, 8.43, 27.72], [0.01, 5.35, 38.0], [4.9, 6.89, 36.7], [0.01, 5.35, 35.45], [4.91, 6.89, 34.14], [0.0, 5.35, 32.84], [4.9, 6.89, 31.55], [0.01, 5.33, 30.24], [4.9, 6.89, 29.01], [0.01, 5.39, 27.67], [0.01, 2.27, 38.0], [4.9, 3.81, 36.7], [0.01, 2.27, 35.45], [4.91, 3.81, 34.14], [0.0, 2.27, 32.84], [4.9, 3.8, 31.53], [0.01, 2.28, 30.2], [4.91, 3.8, 28.94], [0.01, 2.22, 27.6], [0.01, 8.43, 38.0], [4.9, 0.73, 36.7], [0.01, 8.43, 35.45], [4.91, 0.73, 34.14], [0.0, 8.43, 32.84], [4.9, 0.74, 31.55], [0.01, 8.43, 30.25], [4.9, 0.73, 28.99], [0.01, 8.39, 27.72]], "relaxed_positions_A": [[0.5, 8.7, 7.12], [3.54, 0.6, 6.8], [6.44, 1.49, 6.83], [4.96, 5.6, 8.31], [1.75, 5.44, 8.23], [3.47, 8.62, 7.98], [6.42, 2.38, 8.33], [1.39, 3.34, 8.47], [2.17, 7.41, 7.51], [5.0, 3.45, 8.37], [5.07, 7.75, 8.02], [6.35, 1.23, 9.71], [3.14, 0.18, 9.52], [3.24, 3.16, 9.92], [0.04, 8.08, 9.98], [0.1, 5.69, 10.15], [3.3, 6.02, 10.12], [1.7, 1.15, 11.4], [4.73, 1.18, 11.48], [0.03, 4.61, 11.55], [3.27, 6.99, 11.58], [4.72, 8.01, 11.63], [5.08, 3.62, 11.48], [1.79, 7.99, 11.62], [1.45, 3.54, 11.56], [3.27, 5.9, 12.99], [0.0, 5.65, 12.99], [0.0, 8.08, 13.17], [3.27, 3.46, 13.17], [3.27, 1.03, 13.35], [0.0, 1.28, 13.35], [4.9, 5.77, 14.8], [1.63, 5.77, 14.8], [3.27, 0.0, 14.8], [0.0, 2.31, 14.8], [1.45, 3.34, 14.8], [1.81, 8.21, 14.8], [5.08, 3.34, 14.8], [4.72, 8.21, 14.8], [0.0, 1.28, 16.26], [3.27, 1.03, 16.26], [3.27, 3.46, 16.44], [0.0, 8.08, 16.44], [0.0, 5.65, 16.62], [3.27, 5.9, 16.62], [1.63, 1.16, 18.07], [4.9, 1.16, 18.07], [0.0, 4.62, 18.07], [3.27, 6.93, 18.07], [4.72, 7.96, 18.07], [5.08, 3.59, 18.07], [1.81, 7.96, 18.07], [1.45, 3.59, 18.07], [3.27, 5.9, 19.53], [0.0, 5.65, 19.53], [0.0, 8.08, 19.71], [3.27, 3.46, 19.71], [3.27, 1.03, 19.88], [0.0, 1.28, 19.88], [4.93, 5.91, 21.3], [1.61, 5.91, 21.29], [3.27, 0.1, 21.41], [0.0, 2.35, 21.31], [1.42, 3.43, 21.26], [1.82, 8.3, 21.44], [5.11, 3.43, 21.26], [4.72, 8.3, 21.44], [0.0, 1.38, 22.76], [3.27, 1.17, 22.82], [3.27, 3.65, 22.63], [0.0, 8.37, 23.14], [0.0, 5.8, 23.15], [3.26, 6.0, 23.17], [1.4, 0.47, 26.0], [5.12, 0.45, 26.01], [0.0, 4.59, 24.43], [3.27, 6.89, 24.67], [4.7, 7.9, 24.65], [5.09, 3.63, 24.31], [1.84, 7.9, 24.66], [1.45, 3.62, 24.31], [3.27, 5.58, 26.03], [0.01, 5.5, 26.06], [3.27, 2.2, 25.03], [3.28, 5.34, 38.04], [1.64, 6.88, 36.73], [3.27, 5.33, 35.49], [1.64, 6.87, 34.18], [3.27, 5.33, 32.88], [1.64, 6.87, 31.57], [3.27, 5.31, 30.27], [1.64, 6.86, 29.03], [3.27, 5.32, 27.67], [3.28, 2.26, 38.04], [1.64, 3.8, 36.73], [3.27, 2.25, 35.49], [1.64, 3.79, 34.18], [3.27, 2.25, 32.88], [1.64, 3.79, 31.56], [3.27, 2.26, 30.23], [1.64, 3.79, 28.96], [3.27, 2.23, 27.51], [3.28, 8.42, 38.04], [1.64, 0.72, 36.73], [3.27, 8.41, 35.49], [1.64, 0.71, 34.18], [3.27, 8.41, 32.88], [1.64, 0.72, 31.57], [3.27, 8.42, 30.26], [1.64, 0.73, 28.97], [3.27, 8.44, 27.71], [0.01, 5.34, 38.04], [4.91, 6.88, 36.73], [0.01, 5.33, 35.49], [4.91, 6.87, 34.18], [0.01, 5.33, 32.88], [4.9, 6.87, 31.57], [0.01, 5.31, 30.28], [4.9, 6.86, 29.03], [0.01, 5.33, 27.71], [0.01, 2.26, 38.04], [4.91, 3.8, 36.73], [0.01, 2.25, 35.49], [4.91, 3.79, 34.18], [0.01, 2.25, 32.88], [4.91, 3.79, 31.56], [0.01, 2.26, 30.22], [4.91, 3.79, 28.96], [0.0, 2.18, 27.51], [0.01, 8.42, 38.04], [4.91, 0.72, 36.73], [0.01, 8.41, 35.49], [4.91, 0.71, 34.18], [0.01, 8.41, 32.88], [4.9, 0.72, 31.57], [0.01, 8.42, 30.27], [4.9, 0.73, 28.97], [0.01, 8.4, 27.76]], "largest_force_eV_per_A": 0.047}, "notes_on_the_results": {"warnings": ["Ag₂MoO₄'s bare levels, and so the dipole, are those of its partly filled plane, and may be far from a real surface's. So may the line-up, where the crystals hardly bond.", "The joined cell has rearranged, moving an atom of Ag in Ag₂MoO₄ by 1.7 Å, and another search could end elsewhere.", "The crystals have begun to react or mix, and the values include that. These atoms have lost at least half of their shortest bonds to their own crystal, and are bonded to the other: 2 Ag of Ag₂MoO₄ (from O to Si).", "Alone, the slab of Ag₂MoO₄ has rearranged, moving an atom of O by 1.2 Å. Its bare levels are that slab's, and the work is measured against it."]}, "run_times": ["structure search with the learned potential PET-MAD and D3 (138 atoms): 438 s on 16 vCPUs (AMD EPYC).", "r²SCAN+rVV10 potentials and edges of a bulk crystal in our DFT code (14 atoms): 8 s on 16 vCPUs (Intel Xeon).", "HSE06 band edges of a bulk crystal in our DFT code (14 atoms): 13 s on 16 vCPUs (AMD EPYC).", "r²SCAN+rVV10 relaxation of a slab in our DFT code, 3 runs (54 to 138 atoms): 77 to 348 s each on 16 vCPUs (AMD EPYC, Intel Xeon).", "r²SCAN+rVV10 single point of a slab in our DFT code, 3 runs (54 to 138 atoms): 35 to 389 s each on 16 vCPUs (AMD EPYC)."]}